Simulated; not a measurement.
{"series": "Reactions of Ru(C2H5)Cp(CO)2, by its C–H, at models of a dielectric's sites", "what_changes": "the site", "about": "These values are gathered from the members' own records, and the series may have further members that aren't given here. A pair of members is compared in the methods that have both. The methods disagree on it if two put it in opposite orders, each by more than any stated margin, and it's otherwise too close to tell if one is within that margin. Signs are counted likewise. A percentage is null where the mean size is within the margin. Agreement between methods doesn't show that they're right.", "quantities": [{"quantity": "the reaction's enthalpy at 298 K, in kJ/mol", "methods_and_checks": ["Single points in def2-TZVPD in PySCF, on ωB97X-D3(BJ) structures (or in a few cases ωB97X-V's) that the learned potential OrbMol-v2 proposed, with harmonic thermal terms. Each is one reaction of free molecules in the gas, which was listed by rule, and the pair may react faster in another way. Against measurements on small molecules, ωB97M-V missed three of our five marks. Its reaction enthalpies are off by 7 kJ/mol on average (8%) in 27 cases with no transition metal, which passed, and by 20 (24%) in 14 with one, which missed. Its 16 rates of abstraction are off threefold on average, which passed. Its 12 other rates are off twentyfold, and their changes between like cases by 106%, which missed. The worst are its only two of transition metals: Ti(NMe2)4 with NH3 is ten million times too slow, for no known reason, and Fe(CO)4 with H2, which changes spin, 20,000 times too fast. Its 20 activation energies are off by 7 kJ/mol (42%), which missed. In that order CCSD(T), which lacks that Ti case, is off by 6%, 16%, elevenfold, eightfold and 21%. Four more cases have no calculated rate. Nearly all the rates are of silanes and germanes, and none is of Mo, W, Ru, Rh or Ir, nor of an exchange between centres, a silylation, an addition to an oxo or a transfer of O. The second reactant is a small molecule that stands for one site of a surface, and its other groups only cap the bonds that would go on into the solid. It's free in the gas, so it lacks the solid's stiffness, crowding and neighbouring sites, and a cap that bends round and binds can set a value or a trend. Each molecule is taken as a monomer, though some dimerise, as many of Al's do. No site's model was checked against a measurement on a surface. So a small difference between two sites may be chance."], "members": [{"member": "a non-bridging oxygen, which is an Si–O radical (silica, as Si(O)(OSiH3)3): Ru(C2H5)Cp(CO)2 + Si(O)(OSiH3)3 → Ru(C2H4)Cp(CO)2 + Si(OH)(OSiH3)3 (Cp is cyclopentadienyl, C5H5)", "ωB97M-V": -124.7, "PW6B95-D3(BJ)": -128.5, "PBE0-D3(BJ)": -126.4, "r²SCAN-D4": -131.3}, {"member": "a non-bridging oxygen, which is an Si–O radical (silica, as Si(O)(OSiH3)3): Ru(C2H5)Cp(CO)2 + Si(O)(OSiH3)3 → Ru(CH3CH)Cp(CO)2 + Si(OH)(OSiH3)3 (Cp is cyclopentadienyl, C5H5)", "note": "Its own record has doubts.", "ωB97M-V": -103.6, "PW6B95-D3(BJ)": -101.0, "PBE0-D3(BJ)": -105.8, "r²SCAN-D4": -108.3}], "agreement": {"margin": 4.0, "all methods": {"on_each_member's_sign": {"agree": 2, "disagree": 0}, "on_each_pair's_order": {"agree": 1, "disagree": 0}}, "PW6B95-D3(BJ) against ωB97M-V": {"on_each_member's_sign": {"agree": 2, "disagree": 0}, "on_each_pair's_order": {"agree": 1, "disagree": 0}, "mean_difference": -0.6, "mean_absolute_difference_as_percent_of_the_mean_size": 2.8, "mean_absolute_difference_in_changes_between_members_as_percent_of_their_mean_size": 30.3}, "PBE0-D3(BJ) against ωB97M-V": {"on_each_member's_sign": {"agree": 2, "disagree": 0}, "on_each_pair's_order": {"agree": 1, "disagree": 0}, "mean_difference": -1.95, "mean_absolute_difference_as_percent_of_the_mean_size": 1.7, "mean_absolute_difference_in_changes_between_members_as_percent_of_their_mean_size": 2.4}, "r²SCAN-D4 against ωB97M-V": {"on_each_member's_sign": {"agree": 2, "disagree": 0}, "on_each_pair's_order": {"agree": 1, "disagree": 0}, "mean_difference": -5.65, "mean_absolute_difference_as_percent_of_the_mean_size": 4.9, "mean_absolute_difference_in_changes_between_members_as_percent_of_their_mean_size": 9.0}}}]}